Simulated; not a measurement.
{"material": "P2₁/m Zn₃Mo₂O₉(10-2) on C2/c Ta₂O₅(111)", "family": "junctions of semiconductors and insulators", "design": {"substrate": "Ta2O5", "film": "Zn3Mo2O9", "fit": 1}, "method": "One abrupt interface between two stoichiometric slabs in vacuum, at 0 K, with the film strained to the substrate. Indices are on the axes of each space group's standard setting. Each crystal was relaxed beforehand in r²SCAN+rVV10 in VASP. The learned potential PET-MAD ranked its faces and endings, and with D3 chose the arrangement, and but for magnetic metals and some other magnets set the film's thinning and inner displacements and each slab's far face, which DFT holds as they are. r²SCAN+rVV10 in our DFT code (PAW, 480 eV, dipole correction) relaxed up to 6 Å on each side of the interface, and the same atoms of each slab alone, for up to three pairs of endings. The values are those of the pair with the highest work of separation less the cost of its two cuts, which is the potential's less what the bare slabs gain in DFT. Band edges are those of the unstrained bulk crystals in HSE06, plus any spin–orbit shift from r²SCAN in VASP, lined up by the atoms' potentials in each slab's middle, and followed to the interface along any field there.", "check_against_measurements": {"summary": "The valence offsets were compared with published measurements on 103 pairs, whatever face was measured, and the conduction offsets on 40, many of them derived from measured gaps. They were 0.91 and 0.93 eV off (root mean square). Half of the valence offsets were within 0.38 eV, but 19 missed by over 1 eV, and the worst by 3.9 eV. Sorted afterwards, those with a face that is said to be made neutral by a partly filled plane, or with a warning of a field, did no better than predicting no change, and those with a gap of over 6 eV were about 1.2 eV off. The work and the dipole are unchecked. About a fifth of the library was added after this comparison: most of its magnets, ordered alloys and semimetals, every crystal of over 24 atoms, and those with Pr, Nd or a noble gas.", "properties": {"valence offset": {"bar": "missed, with a mean error in a change of 0.92 eV, against a bar of 0.35 and 1.76 for predicting no change", "least_change_taken_as_resolved": "0.95 eV"}, "conduction offset": {"bar": "missed, with a mean error in a change of 0.70 eV, against a bar of 0.35 and 1.42 for predicting no change", "least_change_taken_as_resolved": "0.95 eV"}}}, "known_limit": "Our DFT code often warns that a k-mesh, which is shifted off Γ, lacks the crystal's symmetry. For 107 bulk crystals with that warning, the HSE06 gaps were within 0.1 eV of VASP's. Its effect on the slabs is untested.", "warnings": ["This is the B form of Ta₂O₅, which is made under pressure, and not the form of usual films.", "Only those faces of Zn₃Mo₂O₉ that have small cells were tried, so it may have one of lower energy.", "Nothing tests how far the two crystals would react in time, or whether this interface could be grown. Other faces, endings or oxygen contents can give very different values."], "caution": "Some of these results are doubtful; see the notes after them.", "substrate": {"formula": "Ta2O5", "space_group": "C2/c", "lattice_lengths_A": [12.798, 4.838, 5.511], "face": "(111)", "cells_in_the_ending": 1, "outer_planes_before_relaxing": "O₂, Ta₂O₂ at 0.8 Å, O₂ at 1.3 Å, Ta₂O₂ at 1.9 Å", "on_the_relaxed_bare_face": "each element's outermost atom lies at a depth of 0.0 Å for O and 0.9 Å for Ta", "hse06_gap_eV": 4.69, "r2scan_rvv10_gap_without_spin_orbit_coupling_eV": 3.68, "spin_orbit_coupling_included": true, "bare_ionisation_energy_eV": 8.27, "bare_electron_affinity_eV": 3.58}, "film": {"formula": "Zn3Mo2O9", "space_group": "P2_1/m", "lattice_lengths_A": [7.721, 7.091, 8.348], "face": "(10-2)", "cells_in_the_ending": 1, "outer_planes_before_relaxing": "O₃, Zn at 0.4 Å, MoO at 1.1 Å, MoO₅ at 1.7 Å (the cut goes through a plane of ZnO₆, and leaves it partly filled, with O₃)", "on_the_relaxed_bare_face": "each element's outermost atom lies at a depth of 0.0 Å for O, 0.5 Å for Zn and 0.9 Å for Mo", "note": "The lattice lengths are the unstrained crystal's, and the bare levels the strained film's.", "hse06_gap_eV": 4.4, "r2scan_rvv10_gap_without_spin_orbit_coupling_eV": 3.17, "spin_orbit_coupling_included": true, "bare_ionisation_energy_eV": 8.04, "bare_electron_affinity_eV": 3.63}, "fit": "1 cell of Zn₃Mo₂O₉(10-2) on 2 of Ta₂O₅(111), with [010] along [01-1], in 100.2 Å² and 308 atoms; the film is strained by +4.9% and −2.3% in the plane and −1.3% along its normal", "values": {"valence_offset_eV": 0.27, "conduction_offset_eV": -0.01, "work_of_separation_J_per_m2": 1.17, "shortest_distance_across_A": 1.97, "interface_dipole_eV": 0.04, "alignment": "between types I and II, as the two conduction edges are nearly level"}, "standard_errors": {}, "definitions": {"valence_offset_eV": "The film's valence edge less the substrate's.", "conduction_offset_eV": "The film's conduction edge less the substrate's.", "work_of_separation_J_per_m2": "The energy to part the interface into two relaxed slabs, with the film still strained.", "shortest_distance_across_A": "The shortest distance between an atom of the substrate and one of the film.", "interface_dipole_eV": "How far joining raises the film's levels against the substrate's, from where a common vacuum level puts them."}, "search": ["the learned potential PET-MAD, with D3's dispersion, relaxed 32 placings, and has a work of separation of 1.09 J/m² for this one", "Ta₂O₅ ends, before relaxing and in one cell of its face, in O₂, Ta₂O₂ at 0.8 Å, O₂ at 1.3 Å, Ta₂O₂ at 1.9 Å", "Zn₃Mo₂O₉ ends, before relaxing and in one cell of its face, in O₃, Zn at 0.4 Å, MoO at 1.1 Å, MoO₅ at 1.7 Å (the cut goes through a plane of ZnO₆, and leaves it partly filled, with O₃)"], "other_endings": [], "bonding": "shortest distance across 1.97 Å (Zn–O, the film's atom first); contacts within 1.17 times their covalent radii and 0.7 Å of both atoms' shortest: Zn–O 4.0 per nm² at 1.97–2.07 Å, O–Ta 5.0 per nm² at 2.05–2.33 Å, Mo–O 1.0 per nm² at 2.23 Å", "structure": {"cell_A": [[-0.434, 7.32, 0.0], [-13.682, 0.0, 0.0], [0.0, 0.0, 53.76]], "symbols": "O O O Ta O Ta O O Ta O Ta O O O O O O Ta O Ta O O Ta O Ta O O O O O O Ta O Ta O O Ta O Ta O O O O O O Ta O Ta O O Ta O Ta O O O O O O Ta O Ta O O Ta O Ta O O O O O O Ta O Ta O O Ta O Ta O O O O O O Ta O Ta O O Ta O Ta O O O O O O Ta O Ta O O Ta O Ta O O O O O O Ta O Ta O O Ta O Ta O O O O O O Ta O Ta O O Ta O Ta O O O O O O Ta O Ta O O Ta O Ta O O O O O O Ta O Ta O O Ta O Ta O O O O O O Zn Mo O Mo O O O O O Zn Zn Zn Zn O O O O O Mo O Mo Zn O O O O O O Zn Mo O Mo O O O O O Zn Zn Zn Zn O O O O O Mo O Mo Zn O O O O O O Zn Mo O Mo O O O O O Zn Zn Zn Zn O O O O O Mo O Mo Zn O O O O O O Zn Mo O Mo O O O O O Zn Zn Zn Zn O O O O O Mo O Mo Zn O O O O O O Zn Mo O Mo O O O O O Zn Zn Zn Zn O O O O O Mo O Mo Zn O O O", "substrate_atoms": 168, "positions_from_the_learned_potential_A": [[-6.87, 6.26, 6.9], [-4.0, 6.93, 7.04], [-4.94, 4.12, 7.51], [-6.81, 4.46, 7.7], [-1.94, 4.38, 7.67], [-6.7, 0.58, 7.85], [-13.77, 2.36, 7.33], [-3.2, 2.03, 8.34], [-3.42, 3.82, 8.69], [-1.33, 0.1, 8.79], [-3.3, 0.09, 8.68], [-5.3, 0.64, 9.07], [-6.69, 4.94, 9.42], [-4.1, 5.66, 9.6], [-4.88, 3.2, 10.24], [-2.33, 3.85, 10.38], [-3.28, 0.96, 10.86], [-5.23, 1.49, 11.12], [-0.33, 1.55, 11.08], [-5.42, 5.09, 11.09], [-5.84, 6.84, 11.44], [-1.87, 6.3, 11.67], [-1.75, 0.75, 12.08], [-6.88, 4.29, 12.05], [-1.94, 4.38, 12.1], [-3.99, 4.94, 12.4], [-4.95, 2.04, 12.82], [-2.38, 2.63, 12.95], [-3.16, 0.18, 13.58], [-0.59, 0.76, 13.71], [-1.99, 5.19, 14.12], [-4.02, 5.73, 14.39], [-5.93, 5.82, 14.4], [-3.79, 2.04, 14.42], [-4.12, 3.8, 14.84], [-6.99, 3.23, 14.98], [-0.48, 4.99, 15.41], [-5.18, 1.21, 15.42], [-0.25, 1.3, 15.44], [-2.28, 1.84, 15.7], [-3.67, 6.27, 16.12], [-1.1, 6.85, 16.25], [-1.89, 4.4, 16.88], [-6.16, 4.99, 17.01], [-0.28, 2.09, 17.42], [-2.31, 2.63, 17.69], [-4.22, 2.73, 17.7], [-2.51, 6.26, 17.72], [-2.41, 0.71, 18.14], [-5.28, 0.13, 18.28], [-5.61, 1.89, 18.71], [-3.9, 5.43, 18.72], [-5.81, 5.53, 18.74], [-1.0, 6.07, 19.0], [-1.96, 3.17, 19.42], [-6.23, 3.76, 19.55], [-0.17, 1.3, 20.18], [-4.45, 1.89, 20.31], [-5.84, 6.32, 20.72], [-1.03, 6.87, 20.99], [-2.94, 6.93, 21.02], [-0.78, 3.2, 21.02], [-1.13, 4.95, 21.48], [-3.98, 4.35, 21.57], [-4.36, 6.08, 21.98], [-2.14, 2.31, 22.02], [-4.04, 2.38, 22.03], [-6.09, 2.96, 22.32], [-0.28, 0.14, 22.71], [-4.5, 0.65, 22.87], [-5.68, 5.48, 23.51], [-3.17, 6.24, 23.64], [-3.98, 3.21, 23.9], [-6.07, 3.63, 24.27], [-1.38, 3.82, 24.76], [-6.4, 7.28, 24.33], [-6.22, 1.76, 24.68], [-2.69, 1.48, 25.69], [-3.06, 3.35, 25.62], [-1.06, 6.9, 25.35], [-3.0, 6.86, 25.32], [-5.03, 6.95, 25.74], [-5.09, 3.77, 25.92], [-2.99, 5.29, 26.36], [-13.71, 6.26, 6.9], [-10.84, 6.93, 7.04], [-11.78, 4.12, 7.51], [-13.65, 4.46, 7.7], [-8.78, 4.38, 7.67], [-13.54, 0.58, 7.85], [-6.93, 2.36, 7.33], [-10.04, 2.03, 8.34], [-10.26, 3.82, 8.69], [-8.17, 0.1, 8.79], [-10.14, 0.09, 8.68], [-12.14, 0.64, 9.07], [-13.53, 4.94, 9.42], [-10.94, 5.66, 9.6], [-11.73, 3.2, 10.24], [-9.17, 3.85, 10.38], [-10.12, 0.96, 10.86], [-12.08, 1.49, 11.12], [-7.17, 1.55, 11.08], [-12.27, 5.09, 11.09], [-12.68, 6.84, 11.44], [-8.71, 6.3, 11.67], [-8.59, 0.75, 12.08], [-13.72, 4.29, 12.05], [-8.78, 4.38, 12.1], [-10.83, 4.94, 12.4], [-11.79, 2.04, 12.82], [-9.22, 2.63, 12.95], [-10.0, 0.18, 13.58], [-7.43, 0.76, 13.71], [-8.83, 5.19, 14.12], [-10.86, 5.73, 14.39], [-12.77, 5.82, 14.4], [-10.63, 2.04, 14.42], [-10.96, 3.8, 14.84], [-13.83, 3.23, 14.98], [-7.32, 4.99, 15.41], [-12.02, 1.21, 15.42], [-7.09, 1.3, 15.44], [-9.12, 1.84, 15.7], [-10.51, 6.27, 16.12], [-7.94, 6.85, 16.25], [-8.73, 4.4, 16.88], [-13.0, 4.99, 17.01], [-7.12, 2.09, 17.42], [-9.15, 2.63, 17.69], [-11.06, 2.73, 17.7], [-9.35, 6.26, 17.72], [-9.25, 0.71, 18.14], [-12.12, 0.13, 18.28], [-12.45, 1.89, 18.71], [-10.74, 5.43, 18.72], [-12.65, 5.53, 18.74], [-7.84, 6.07, 19.0], [-8.8, 3.17, 19.42], [-13.07, 3.76, 19.55], [-7.02, 1.3, 20.18], [-11.29, 1.89, 20.31], [-12.68, 6.32, 20.72], [-7.92, 6.86, 20.98], [-9.8, 6.94, 21.02], [-7.65, 3.17, 21.03], [-7.96, 4.93, 21.42], [-10.86, 4.39, 21.59], [-11.22, 6.13, 22.06], [-9.07, 2.36, 22.01], [-10.99, 2.46, 22.04], [-13.0, 3.02, 22.34], [-7.1, 0.0, 22.72], [-11.41, 0.72, 22.84], [-12.67, 5.56, 23.48], [-9.98, 6.26, 23.59], [-10.93, 3.29, 24.01], [-13.16, 3.84, 24.41], [-7.94, 3.92, 24.19], [-12.83, 0.17, 24.32], [-13.05, 1.95, 24.78], [-9.06, 1.41, 25.08], [-9.46, 3.29, 25.23], [-7.76, 6.65, 25.46], [-9.73, 6.85, 25.32], [-11.73, 7.14, 25.46], [-12.63, 4.43, 26.02], [-9.85, 5.01, 25.99], [-11.99, 6.98, 46.86], [-8.17, 5.22, 46.73], [-7.87, 0.9, 46.86], [-7.87, 2.71, 46.26], [-7.77, 6.73, 45.97], [-6.02, 6.78, 45.8], [-12.77, 6.93, 45.37], [-6.19, 3.13, 45.54], [-9.42, 3.12, 45.27], [-2.74, 6.83, 45.11], [-13.65, 5.3, 45.25], [-13.34, 1.13, 45.21], [-13.3, 3.3, 44.8], [-1.76, 1.24, 44.67], [-2.04, 5.12, 44.65], [-4.55, 6.81, 44.58], [-4.06, 4.59, 44.34], [-3.97, 1.72, 44.35], [-1.46, 3.16, 44.36], [-8.46, 6.81, 44.33], [-11.5, 6.91, 44.14], [-5.04, 3.12, 44.2], [-11.79, 3.15, 43.7], [-10.02, 3.15, 43.62], [-9.89, 6.83, 43.07], [-5.49, 6.82, 42.86], [-9.54, 4.61, 42.77], [-9.42, 1.73, 42.76], [-1.68, 5.33, 42.62], [-1.46, 0.96, 42.6], [-5.92, 3.12, 42.67], [-1.46, 3.14, 42.41], [-1.27, 6.84, 41.77], [-13.2, 6.92, 41.72], [-6.23, 6.83, 41.27], [-13.59, 3.08, 41.26], [-2.94, 3.16, 41.2], [-9.98, 6.81, 41.12], [-7.17, 5.33, 41.05], [-6.87, 0.89, 41.04], [-6.74, 3.21, 40.91], [-9.04, 1.31, 40.67], [-9.26, 4.98, 40.67], [-11.78, 6.75, 40.44], [-11.36, 4.62, 40.29], [-11.22, 1.74, 40.3], [-8.54, 3.14, 40.23], [-1.9, 6.79, 40.15], [-4.93, 6.87, 40.09], [-12.29, 3.12, 40.08], [-5.3, 3.07, 39.6], [-3.54, 3.13, 39.54], [-3.39, 6.82, 38.93], [-12.73, 6.85, 38.77], [-3.07, 4.61, 38.66], [-2.93, 1.72, 38.67], [-8.99, 5.34, 38.58], [-8.7, 0.91, 38.58], [-13.02, 3.1, 38.47], [-8.67, 3.14, 38.31], [-8.52, 6.82, 37.7], [-6.76, 6.89, 37.64], [-13.45, 6.83, 37.17], [-7.13, 3.08, 37.16], [-10.16, 3.16, 37.1], [-3.52, 6.81, 37.01], [-0.71, 5.33, 36.95], [-0.41, 0.89, 36.94], [-0.28, 3.21, 36.81], [-2.58, 1.31, 36.57], [-2.8, 4.98, 36.57], [-5.32, 6.75, 36.33], [-4.9, 4.62, 36.19], [-4.76, 1.74, 36.2], [-2.08, 3.14, 36.13], [-9.12, 6.79, 36.04], [-12.15, 6.87, 35.99], [-5.83, 3.12, 35.97], [-12.52, 3.07, 35.5], [-10.76, 3.13, 35.44], [-10.62, 6.82, 34.83], [-6.27, 6.85, 34.67], [-10.29, 4.61, 34.56], [-10.15, 1.72, 34.56], [-2.53, 5.34, 34.48], [-2.24, 0.91, 34.48], [-6.56, 3.1, 34.37], [-2.21, 3.14, 34.21], [-2.06, 6.82, 33.6], [-13.99, 6.89, 33.54], [-6.99, 6.83, 33.06], [-0.67, 3.08, 33.05], [-3.7, 3.16, 32.99], [-10.74, 6.81, 32.91], [-7.93, 5.33, 32.85], [-7.63, 0.89, 32.84], [-7.5, 3.21, 32.7], [-9.8, 1.31, 32.47], [-10.02, 4.98, 32.47], [-12.55, 6.75, 32.23], [-12.12, 4.62, 32.09], [-11.98, 1.74, 32.09], [-9.3, 3.14, 32.03], [-2.66, 6.79, 31.94], [-5.7, 6.86, 31.86], [-13.06, 3.12, 31.87], [-6.05, 3.29, 31.44], [-4.31, 3.22, 31.35], [-4.18, 6.85, 30.67], [-13.58, 6.85, 30.65], [-3.76, 4.66, 30.47], [-3.81, 1.76, 30.45], [-9.44, 5.16, 29.94], [-9.15, 0.62, 30.34], [-0.23, 3.15, 30.34], [-9.29, 3.1, 30.08], [-9.18, 6.73, 29.14], [-7.49, 6.84, 28.69], [-0.76, 6.9, 29.12], [-7.62, 2.78, 29.21], [-11.05, 2.43, 29.52], [-4.27, 6.86, 28.72], [-1.55, 5.3, 28.81], [-1.49, 0.9, 29.05], [-1.19, 3.28, 28.66], [-3.47, 1.43, 28.44], [-3.61, 5.02, 28.34], [-5.89, 6.81, 27.6], [-5.69, 4.62, 28.3], [-5.45, 1.68, 27.77], [-2.9, 3.14, 27.7], [-10.08, 7.04, 27.59], [-13.26, 7.2, 27.89], [-6.54, 3.11, 27.87], [-13.37, 2.52, 27.74], [-11.75, 3.13, 28.06], [-11.96, 6.03, 27.05], [-11.82, 4.82, 28.55], [-10.55, 2.65, 26.81], [-7.73, 3.29, 26.59]], "relaxed_positions_A": [[-6.87, 6.26, 6.9], [-4.0, 6.93, 7.04], [-4.94, 4.12, 7.51], [-6.81, 4.46, 7.7], [-1.94, 4.38, 7.67], [-6.7, 0.58, 7.85], [-13.77, 2.36, 7.33], [-3.2, 2.03, 8.34], [-3.42, 3.82, 8.69], [-1.33, 0.1, 8.79], [-3.3, 0.09, 8.68], [-5.3, 0.64, 9.07], [-6.69, 4.94, 9.42], [-4.1, 5.66, 9.6], [-4.88, 3.2, 10.24], [-2.33, 3.85, 10.38], [-3.28, 0.96, 10.86], [-5.23, 1.49, 11.12], [-0.33, 1.55, 11.08], [-5.42, 5.09, 11.09], [-5.84, 6.84, 11.44], [-1.87, 6.3, 11.67], [-1.75, 0.75, 12.08], [-6.88, 4.29, 12.05], [-1.94, 4.38, 12.1], [-3.99, 4.94, 12.4], [-4.95, 2.04, 12.82], [-2.38, 2.63, 12.95], [-3.16, 0.18, 13.58], [-0.59, 0.76, 13.71], [-1.99, 5.19, 14.12], [-4.02, 5.73, 14.39], [-5.93, 5.82, 14.4], [-3.79, 2.04, 14.42], [-4.12, 3.8, 14.84], [-6.99, 3.23, 14.98], [-0.48, 4.99, 15.41], [-5.18, 1.21, 15.42], [-0.25, 1.3, 15.44], [-2.28, 1.84, 15.7], [-3.67, 6.27, 16.12], [-1.1, 6.85, 16.25], [-1.89, 4.4, 16.88], [-6.16, 4.99, 17.01], [-0.28, 2.09, 17.42], [-2.31, 2.63, 17.69], [-4.22, 2.73, 17.7], [-2.51, 6.26, 17.72], [-2.41, 0.71, 18.14], [-5.28, 0.13, 18.28], [-5.61, 1.89, 18.71], [-3.9, 5.43, 18.72], [-5.81, 5.53, 18.74], [-1.0, 6.07, 19.0], [-1.96, 3.17, 19.42], [-6.23, 3.76, 19.55], [-0.17, 1.3, 20.18], [-4.45, 1.89, 20.31], [-5.84, 6.32, 20.72], [-1.04, 6.86, 20.99], [-2.95, 6.92, 21.02], [-0.8, 3.18, 21.02], [-1.14, 4.94, 21.47], [-3.99, 4.34, 21.58], [-4.37, 6.08, 21.98], [-2.17, 2.32, 22.03], [-4.08, 2.39, 22.04], [-6.11, 2.95, 22.34], [-0.28, 0.12, 22.71], [-4.49, 0.62, 22.87], [-5.69, 5.43, 23.54], [-3.15, 6.2, 23.63], [-4.05, 3.19, 23.93], [-6.16, 3.61, 24.38], [-1.37, 3.83, 24.69], [-6.37, 7.23, 24.3], [-6.19, 1.73, 24.67], [-2.65, 1.46, 25.66], [-3.02, 3.33, 25.59], [-1.02, 6.88, 25.34], [-2.97, 6.84, 25.3], [-5.0, 6.93, 25.73], [-5.0, 3.73, 26.01], [-2.94, 5.27, 26.34], [-13.71, 6.26, 6.9], [-10.84, 6.93, 7.04], [-11.78, 4.12, 7.51], [-13.65, 4.46, 7.7], [-8.78, 4.38, 7.67], [-13.54, 0.58, 7.85], [-6.93, 2.36, 7.33], [-10.04, 2.03, 8.34], [-10.26, 3.82, 8.69], [-8.17, 0.1, 8.79], [-10.14, 0.09, 8.68], [-12.14, 0.64, 9.07], [-13.53, 4.94, 9.42], [-10.94, 5.66, 9.6], [-11.73, 3.2, 10.24], [-9.17, 3.85, 10.38], [-10.12, 0.96, 10.86], [-12.08, 1.49, 11.12], [-7.17, 1.55, 11.08], [-12.27, 5.09, 11.09], [-12.68, 6.84, 11.44], [-8.71, 6.3, 11.67], [-8.59, 0.75, 12.08], [-13.72, 4.29, 12.05], [-8.78, 4.38, 12.1], [-10.83, 4.94, 12.4], [-11.79, 2.04, 12.82], [-9.22, 2.63, 12.95], [-10.0, 0.18, 13.58], [-7.43, 0.76, 13.71], [-8.83, 5.19, 14.12], [-10.86, 5.73, 14.39], [-12.77, 5.82, 14.4], [-10.63, 2.04, 14.42], [-10.96, 3.8, 14.84], [-13.83, 3.23, 14.98], [-7.32, 4.99, 15.41], [-12.02, 1.21, 15.42], [-7.09, 1.3, 15.44], [-9.12, 1.84, 15.7], [-10.51, 6.27, 16.12], [-7.94, 6.85, 16.25], [-8.73, 4.4, 16.88], [-13.0, 4.99, 17.01], [-7.12, 2.09, 17.42], [-9.15, 2.63, 17.69], [-11.06, 2.73, 17.7], [-9.35, 6.26, 17.72], [-9.25, 0.71, 18.14], [-12.12, 0.13, 18.28], [-12.45, 1.89, 18.71], [-10.74, 5.43, 18.72], [-12.65, 5.53, 18.74], [-7.84, 6.07, 19.0], [-8.8, 3.17, 19.42], [-13.07, 3.76, 19.55], [-7.02, 1.3, 20.18], [-11.29, 1.89, 20.31], [-12.68, 6.32, 20.72], [-7.93, 6.86, 20.96], [-9.81, 6.96, 20.99], [-7.64, 3.17, 21.05], [-7.98, 4.94, 21.38], [-10.84, 4.4, 21.6], [-11.21, 6.14, 22.04], [-9.07, 2.31, 21.98], [-10.98, 2.47, 22.03], [-13.0, 3.02, 22.32], [-7.1, -0.02, 22.72], [-11.41, 0.72, 22.83], [-12.65, 5.56, 23.47], [-9.96, 6.32, 23.57], [-10.93, 3.29, 24.0], [-13.15, 3.84, 24.38], [-8.03, 3.88, 23.92], [-12.81, 0.17, 24.32], [-13.04, 1.95, 24.76], [-9.0, 1.45, 25.14], [-9.42, 3.35, 25.14], [-7.73, 6.64, 25.45], [-9.7, 6.89, 25.3], [-11.69, 7.15, 25.46], [-12.62, 4.44, 25.99], [-9.82, 5.04, 25.96], [-11.9, 6.98, 46.79], [-8.07, 5.21, 46.66], [-7.78, 0.9, 46.79], [-7.78, 2.71, 46.19], [-7.68, 6.73, 45.9], [-5.92, 6.78, 45.73], [-12.68, 6.92, 45.3], [-6.09, 3.13, 45.47], [-9.33, 3.12, 45.2], [-2.65, 6.82, 45.04], [-13.56, 5.3, 45.18], [-13.25, 1.13, 45.14], [-13.21, 3.3, 44.73], [-1.67, 1.23, 44.6], [-1.95, 5.11, 44.58], [-4.46, 6.81, 44.51], [-3.97, 4.58, 44.27], [-3.88, 1.72, 44.28], [-1.37, 3.16, 44.29], [-8.37, 6.81, 44.26], [-11.41, 6.91, 44.07], [-4.94, 3.12, 44.13], [-11.7, 3.15, 43.63], [-9.93, 3.14, 43.55], [-9.8, 6.82, 43.0], [-5.4, 6.82, 42.79], [-9.44, 4.61, 42.7], [-9.33, 1.72, 42.69], [-1.59, 5.32, 42.55], [-1.37, 0.96, 42.53], [-5.83, 3.12, 42.6], [-1.37, 3.14, 42.34], [-1.18, 6.84, 41.7], [-13.11, 6.92, 41.65], [-6.14, 6.83, 41.2], [-13.5, 3.07, 41.19], [-2.85, 3.16, 41.13], [-9.89, 6.8, 41.05], [-7.08, 5.33, 40.98], [-6.78, 0.89, 40.97], [-6.65, 3.2, 40.84], [-8.95, 1.31, 40.6], [-9.17, 4.97, 40.6], [-11.69, 6.74, 40.37], [-11.26, 4.62, 40.22], [-11.12, 1.73, 40.23], [-8.45, 3.14, 40.16], [-1.8, 6.78, 40.08], [-4.84, 6.86, 40.02], [-12.2, 3.11, 40.01], [-5.21, 3.06, 39.53], [-3.45, 3.13, 39.47], [-3.3, 6.81, 38.86], [-12.64, 6.84, 38.7], [-2.97, 4.6, 38.59], [-2.84, 1.71, 38.6], [-8.9, 5.34, 38.51], [-8.61, 0.9, 38.51], [-12.93, 3.1, 38.4], [-8.57, 3.14, 38.24], [-8.43, 6.81, 37.63], [-6.67, 6.89, 37.57], [-13.36, 6.83, 37.1], [-7.04, 3.07, 37.08], [-10.07, 3.16, 37.03], [-3.43, 6.8, 36.94], [-0.62, 5.33, 36.88], [-0.32, 0.89, 36.87], [-0.19, 3.2, 36.73], [-2.49, 1.31, 36.5], [-2.71, 4.97, 36.5], [-5.23, 6.74, 36.26], [-4.8, 4.62, 36.12], [-4.66, 1.73, 36.13], [-1.99, 3.14, 36.06], [-9.03, 6.78, 35.97], [-12.06, 6.86, 35.92], [-5.74, 3.11, 35.9], [-12.43, 3.06, 35.43], [-10.67, 3.13, 35.37], [-10.52, 6.81, 34.76], [-6.18, 6.84, 34.6], [-10.2, 4.6, 34.49], [-10.06, 1.71, 34.49], [-2.44, 5.34, 34.41], [-2.15, 0.9, 34.41], [-6.47, 3.1, 34.3], [-2.11, 3.14, 34.14], [-1.97, 6.81, 33.53], [-13.89, 6.89, 33.47], [-6.9, 6.83, 32.99], [-0.58, 3.07, 32.98], [-3.61, 3.16, 32.92], [-10.65, 6.8, 32.84], [-7.84, 5.33, 32.78], [-7.54, 0.89, 32.77], [-7.41, 3.2, 32.63], [-9.71, 1.31, 32.4], [-9.93, 4.97, 32.4], [-12.45, 6.74, 32.16], [-12.03, 4.62, 32.02], [-11.89, 1.73, 32.02], [-9.21, 3.14, 31.96], [-2.57, 6.78, 31.87], [-5.61, 6.85, 31.79], [-12.97, 3.11, 31.8], [-5.99, 3.24, 31.32], [-4.23, 3.21, 31.28], [-4.08, 6.84, 30.61], [-13.5, 6.83, 30.6], [-3.66, 4.66, 30.43], [-3.69, 1.76, 30.4], [-9.42, 5.21, 29.99], [-8.97, 0.71, 30.29], [-0.11, 3.13, 30.25], [-9.2, 3.07, 30.01], [-9.09, 6.74, 29.13], [-7.41, 6.75, 28.63], [-0.65, 6.87, 29.06], [-7.76, 2.92, 28.75], [-10.98, 2.38, 29.51], [-4.21, 6.86, 28.67], [-1.44, 5.28, 28.75], [-1.4, 0.86, 28.98], [-1.07, 3.27, 28.57], [-3.34, 1.42, 28.4], [-3.49, 5.02, 28.32], [-5.82, 6.91, 27.56], [-5.54, 4.54, 28.41], [-5.42, 1.69, 27.78], [-2.81, 3.12, 27.66], [-10.01, 7.03, 27.6], [-13.14, 7.17, 27.84], [-6.39, 3.19, 27.68], [-13.26, 2.46, 27.66], [-11.67, 3.09, 28.05], [-11.85, 5.97, 27.02], [-11.77, 4.78, 28.54], [-10.42, 2.73, 26.82], [-7.4, 3.58, 26.17]], "largest_force_eV_per_A": 0.057}, "notes_on_the_results": {"warnings": ["Zn₃Mo₂O₉'s bare levels, and so the dipole, are those of its partly filled plane, and may be far from a real surface's. So may the line-up, where the crystals hardly bond.", "The joined cell has rearranged, moving an atom of O in Zn₃Mo₂O₉ by 2.4 Å, and another search could end elsewhere.", "Alone, the slab of Ta₂O₅ has rearranged, moving an atom of O by 1.2 Å, much as in the joined cell. Its bare levels are that slab's, and the work is measured against it."]}, "run_times": ["structure search with the learned potential PET-MAD and D3 (308 atoms): 964 s on 16 vCPUs (Intel Xeon).", "r²SCAN+rVV10 potentials and edges of a bulk crystal in our DFT code, 2 runs (14 to 28 atoms): 9 s each on 16 vCPUs (AMD EPYC, Intel Xeon).", "HSE06 band edges of a bulk crystal in our DFT code (14 atoms): 10 s on 16 vCPUs (AMD EPYC).", "HSE06 band edges of a bulk crystal in our DFT code (28 atoms): 12 s on 60 vCPUs (AMD EPYC).", "r²SCAN+rVV10 relaxation of a slab in our DFT code, 3 runs (140 to 308 atoms): 91 to 1,245 s each on 16 vCPUs (AMD EPYC).", "r²SCAN+rVV10 single point of a slab in our DFT code (308 atoms): 240 s on 60 vCPUs (AMD EPYC).", "r²SCAN+rVV10 single point of a slab in our DFT code, 2 runs (140 to 168 atoms): 92 to 138 s each on 16 vCPUs (AMD EPYC, Intel Xeon)."]}